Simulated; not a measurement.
{"film": "amorphous In–Ga–Zn oxide (In:Ga:Zn = 1:2:1)", "defect": "two H in an oxygen vacancy", "series": "Pairs of H in oxygen vacancies in amorphous In–Ga–Zn oxide (In:Ga:Zn = 1:2:1), from site to site", "method": "Plane-wave PAW DFT in our DFT code, at the one k-point (¼, ¼, ¼) and at the film's own fixed lattice. r²SCAN found the structures, with the middle of a smooth cutoff at 330 eV in the searches and then at 540 eV. HSE06, DD-PBE0 and HISS are single points at those structures, at 510 eV. DD-PBE0 has 1/ε∞ = 0.287 of exact exchange, by the film's calculated ε∞, and HISS is a double range-separated hybrid. An even number of electrons was relaxed without spin, and then tested for a lower magnetic state in r²SCAN, but in the hybrids only at saddles with a narrow gap. \"HSE06, relaxed\" is no single point, but has each structure converged again in HSE06. At each charge DFT relaxed starting structures about the site, and for a full shell that stayed there a learned potential proposed more. The lowest form at the site was taken, which needn't be the lowest in the cell. Where hops were searched, it then settled, step by step, into any lower minimum that it reaches with its electrons kept, either over less than 0.2 eV or, if that minimum is no hop away, by a way no higher than its lowest hop. Values are for the settled form unless they say otherwise. At charge 0 only forms with both H on metals were searched, and others may lie lower. At +2, which was searched less widely, the pair is H₂, or one H on metal with a hydroxyl near it. A hop moves an O or H by over 1.5 Å to another site, or changes what an H is bonded to. It keeps any trapped electrons at every minimum and saddle on its way, and in r²SCAN has a barrier back of at least 0.15 eV. Its barrier is r²SCAN's highest saddle over the start, with no zero-point energy or correction for images. Where it has several, those within 0.1 eV of that one were tested too, and some lower ones, as where its prefactor is large. Its rate adds the waiting time over any of them that lengthens the wait by a quarter or more in some method. An untested one may still be the slowest. A rate is along that one way, and counts no time in any minimum but the start. A hop's end may fall further. A single hop may be undone, so these aren't the activation energies of diffusion. Climbing-image nudged elastic bands (NEBs) ran towards the likeliest neighbouring minima. A saddle was sought at each hump, and any that converged was relaxed down both sides, until saddles, or NEBs with no hump, joined the two ends, or a few rounds had run. The lowest hops found are given, with each sort of end in turn. Rates are from harmonic transition-state theory with quantum modes and no thermal expansion, times Skodje and Truhlar's tunnelling factor for a parabolic barrier. A prefactor is one saddle's rate divided by exp(−barrier/kT), so it includes the zero-point energy, which the barrier leaves out. Every method's rate has r²SCAN's prefactor, in which any other mode within 15 cm⁻¹ of zero counts as 15. The modes are the whole cell's, at the lower cutoff. Structures and charges are r²SCAN's. In, Ga and Zn count as bonded to O within 2.65, 2.35 and 2.5 Å, and to H within 2.45, 2.2 and 2.25. A bond to O is broken or made if it passes that by 0.15 Å on both sides. Coordinates are in Å from the O, the vacant site, the H or the middle of two H.", "film's_making": "The film is modelled by 8 cubic, periodic and stoichiometric cells of 171 atoms, with no surface and no hydrogen of their own. A learned potential cooled each from a melt, at 10 K/ps from 1,900 to 700 K, at no pressure. r²SCAN relaxed the cells to zero pressure, though a cube keeps a shear stress of about 1 GPa, and aged them: it put a vacancy (neutral, and +2) or a proton at each O, or a hydride beside each metal atom, relaxed, undid that and relaxed again, and kept any form that was over 0.04 eV lower with no O–O or metal–metal bond. A wider search can still find lower ones. A sputtered or ALD film isn't made so, and its structure may differ.", "known_errors": "At 34 sites r²SCAN's search was repeated with twice the effort and another seed. Of their 50 lowest barriers, 37 stayed within 0.05 eV. The rest moved by a median of 24%, and three several-fold, mostly as the defect began in another form. At the full cutoff and with opposite finite differences, 12 hops' r²SCAN prefactors moved by 0.08 of a decade (root mean square; 20%), but the harmonic approximation itself wasn't tested. Converged again in cells eight times as large, in r²SCAN at the lower cutoff, 61 barriers moved by 0.10 eV (root mean square; 12% of their mean), and most where the defect rearranges the film widely. Nine more had saddles whose filled level lay over r²SCAN's conduction edge or within 0.3 eV of it, and at least four of those ionised. Even with their electrons kept at the defect, the nine fell by 25% on average (17% in HSE06 at those structures), and two by over 75%. At the same structures, 31 r²SCAN barriers differed in VASP by 0.05 eV (root mean square; 6%). Against the RPA at the same structures, 36 barriers of defects with H were on average 12% lower in r²SCAN, and 7 to 8% in HSE06 and DD-PBE0, while HISS's scattered by 12%. For 24 of bare vacancies, the root mean square difference was 5% in HSE06 and DD-PBE0, 10% in r²SCAN and 14% in HISS.", "lab_check": "We found no measured barrier or rate that is known to be this defect's, so these values are unchecked. Models of films' anneals and transistors' drift that were built on like calculations have missed their tests against measurements.", "cell": {"atoms": "In18 Ga36 Zn18 O99", "side_Å": 12.97, "film's_density_g/cm³": 5.66}, "site": "cell 4, site 90 (GaZn3), an O that was chosen at random, apart from its cell's others", "charges": [{"charge": "0", "start": {"vacant_O_site_in_the_perfect_film": {"its_metals_(and_how_many_O_each_has)": "Zn at 1.93 Å (4 O), Zn at 1.94 Å (4 O), Zn at 2.01 Å (4 O), Ga at 2.02 Å (5 O)", "Bader_charge_e": -1.3, "electron's_potential_energy_over_the_mean_at_O_eV": 0.42}, "hydrogen_is": "two H on metals", "hydrogen": [{"nearest_O_Å": 2.516, "its_metals": "Zn at 1.61 Å (2 O), Ga at 1.96 Å (5 O)", "other_H_Å": 2.576, "Bader_charge_e": -0.46}, {"nearest_O_Å": 2.909, "its_metals": "Zn at 1.64 Å (3 O), Zn at 1.69 Å (3 O)", "other_H_Å": 2.576, "Bader_charge_e": -0.43}]}, "search": "31 relaxations at neighbouring places, 16 NEBs and 25 saddles", "ionising": "It can give electrons to the conduction band, as it becomes H₂. In r²SCAN the lowest such way found has its top 1.64 eV over the start. That is only an upper bound, and has no rate, since the band lies well over its true edge at this k-point.", "hops": [{"hop": "H moves among the metals", "saddles_on_the_way": 1, "H_moves_Å": [3.82, 0.11], "film's_change": {"furthest_move": "Zn by 1.36 Å", "move_over_0.5_Å": "1 Zn and 2 O", "bonds_made": "1 Zn–O"}, "saddle": {"its_unstable_mode_moves_most": "H", "hydrogen": [{"nearest_O_Å": 2.341, "its_metals": "Zn at 1.58 Å (2 O), Ga at 2.01 Å (5 O)", "other_H_Å": 3.072, "Bader_charge_e": -0.45}, {"nearest_O_Å": 2.884, "its_metals": "Zn at 1.61 Å (3 O), Zn at 1.70 Å (3 O)", "other_H_Å": 3.072, "Bader_charge_e": -0.42}], "atoms_within_3.5_Å_of_the_moving_H_xyz": "H 0.00 0.00 0.00; Zn -1.21 0.64 -0.78; Ga 0.64 -1.90 -0.12; O 1.97 -0.83 0.96; O 1.49 -0.99 -1.72; Ga 0.73 -0.63 2.31; O -0.30 -1.98 1.53; O -0.37 1.75 -2.08; O -2.76 0.16 0.20; O -0.78 -2.46 -1.32; O -0.77 0.44 2.82; H -0.97 2.85 0.62; Zn -0.58 2.29 2.08; In 1.43 1.02 -2.74; In -2.20 -1.12 2.18; In 3.30 0.14 -0.20; Zn -0.22 -1.66 -3.03", "imaginary_wavenumber_cm⁻¹": 61}, "end": {"hydrogen_is": "two H on metals", "hydrogen": [{"nearest_O_Å": 2.355, "its_metals": "Zn at 1.61 Å (3 O), Zn at 1.76 Å (4 O)", "other_H_Å": 4.836, "Bader_charge_e": -0.43}, {"nearest_O_Å": 2.897, "its_metals": "Zn at 1.61 Å (3 O), Zn at 1.68 Å (3 O)", "other_H_Å": 4.836, "Bader_charge_e": -0.39}]}, "end_over_the_start_eV": {"r²SCAN": -0.14, "HSE06": -0.11, "DD-PBE0": -0.12, "HISS": -0.18, "HSE06, relaxed": -0.11}, "barrier_eV": {"r²SCAN": 0.24, "HSE06": 0.29, "DD-PBE0": 0.29, "HISS": 0.31, "HSE06, relaxed": 0.29}, "barrier's_range_across_methods": {"eV": 0.07, "percent_of_their_mean": 23}, "zero-point_change_eV": -0.01, "rates": {"100 °C": {"prefactor_THz": 1.7, "log10_of_the_rate_per_second": {"r²SCAN": 9.0, "HSE06": 8.4, "DD-PBE0": 8.3, "HISS": 8.1, "HSE06, relaxed": 8.3}, "range_in_decades": 0.9, "H's_rate_over_D's": 1.0}, "250 °C": {"prefactor_THz": 1.7, "log10_of_the_rate_per_second": {"r²SCAN": 9.9, "HSE06": 9.5, "DD-PBE0": 9.4, "HISS": 9.3, "HSE06, relaxed": 9.4}, "range_in_decades": 0.6, "H's_rate_over_D's": 1.0}, "400 °C": {"prefactor_THz": 1.8, "log10_of_the_rate_per_second": {"r²SCAN": 10.4, "HSE06": 10.1, "DD-PBE0": 10.1, "HISS": 9.9, "HSE06, relaxed": 10.1}, "range_in_decades": 0.5, "H's_rate_over_D's": 1.0}}}, {"hop": "from two H on metals to one H on metal and a hydroxyl", "saddles_on_the_way": 1, "H_moves_Å": [0.11, 1.83], "film's_change": {"furthest_move": "Zn by 0.44 Å"}, "saddle": {"its_unstable_mode_moves_most": "H", "hydrogen": [{"nearest_O_Å": 2.522, "its_metals": "Zn at 1.61 Å (2 O), Ga at 1.98 Å (4 O)", "other_H_Å": 3.384, "Bader_charge_e": -0.46}, {"nearest_O_Å": 1.332, "next_O_Å": 2.76, "between_those_O_Å": 3.03, "nearest_O's_metals": "Ga at 1.88 Å (4 O), Ga at 1.93 Å (4 O), Zn at 2.33 Å (4 O)", "its_metals": "Zn at 1.83 Å (3 O), Zn at 2.13 Å (3 O)", "other_H_Å": 3.384, "Bader_charge_e": 0.12}], "atoms_within_3.5_Å_of_the_moving_H_xyz": "H 0.00 0.00 0.00; O 0.58 1.16 -0.31; Zn -1.77 -0.42 -0.15; Zn -0.11 -1.67 1.32; Ga 1.97 1.17 0.95; Ga 0.98 1.21 -2.19; O -2.37 1.37 0.40; Zn -0.95 2.65 0.63; O 3.02 -0.25 0.36; O -0.59 0.78 -3.02; O -0.85 -0.78 3.01; O 1.63 0.88 2.71; O -2.66 -0.88 -1.82; Zn -0.46 -3.18 -0.97; H 0.91 -3.26 -0.13; O 1.70 -2.20 2.07", "imaginary_wavenumber_cm⁻¹": 1263}, "end": {"hydrogen_is": "one H on metal and a hydroxyl", "hydrogen": [{"nearest_O_Å": 2.493, "its_metals": "Zn at 1.70 Å (2 O), Ga at 1.83 Å (4 O)", "other_H_Å": 3.981, "Bader_charge_e": -0.48}, {"nearest_O_Å": 0.99, "next_O_Å": 2.6, "between_those_O_Å": 3.04, "nearest_O's_metals": "Ga at 1.92 Å (4 O), Ga at 1.97 Å (4 O)", "other_H_Å": 3.981, "Bader_charge_e": 0.54}], "trapped_electrons": {"of_the_highest_filled_level": "Zn with 3 O has 16% (and gains 0.53 e), Zn with 3 O has 15% (and gains 0.49 e), Zn with 2 O has 10% (and gains 0.34 e)", "closest_of_those_metals": "Zn–Zn at 2.49 Å, against 3.30 in the perfect film"}}, "end_over_the_start_eV": {"r²SCAN": 0.92, "HSE06": 0.96, "DD-PBE0": 1.01, "HISS": 1.18, "HSE06, relaxed": 0.95}, "barrier_eV": {"r²SCAN": 1.36, "HSE06": 1.49, "DD-PBE0": 1.56, "HISS": 1.77, "HSE06, relaxed": 1.48}, "barrier's_range_across_methods": {"eV": 0.4, "percent_of_their_mean": 26}, "zero-point_change_eV": -0.1, "rates": {"100 °C": {"prefactor_THz": 810.0, "log10_of_the_rate_per_second": {"r²SCAN": -3.5, "HSE06": -5.2, "DD-PBE0": -6.1, "HISS": -9.0, "HSE06, relaxed": -5.1}, "range_in_decades": 5.4, "H's_rate_over_D's": 4.0}, "250 °C": {"prefactor_THz": 240.0, "log10_of_the_rate_per_second": {"r²SCAN": 1.2, "HSE06": 0.0, "DD-PBE0": -0.6, "HISS": -2.6, "HSE06, relaxed": 0.1}, "range_in_decades": 3.9, "H's_rate_over_D's": 2.3}, "400 °C": {"prefactor_THz": 150.0, "log10_of_the_rate_per_second": {"r²SCAN": 4.0, "HSE06": 3.0, "DD-PBE0": 2.5, "HISS": 1.0, "HSE06, relaxed": 3.1}, "range_in_decades": 3.0, "H's_rate_over_D's": 1.9}}}, {"hop": "from two H on metals to H₂", "saddles_on_the_way": 1, "H_moves_Å": [1.5, 2.41], "film's_change": {"furthest_move": "O by 0.96 Å", "move_over_0.5_Å": "1 O", "bonds_made": "1 Zn–O"}, "saddle": {"its_unstable_mode_moves_most": "H", "hydrogen": [{"nearest_O_Å": 2.48, "its_metals": "Zn at 1.73 Å (3 O)", "other_H_Å": 1.118, "Bader_charge_e": -0.33}, {"nearest_O_Å": 2.725, "its_metals": "Zn at 1.69 Å (3 O), Zn at 2.11 Å (3 O)", "other_H_Å": 1.118, "Bader_charge_e": -0.08}], "atoms_within_3.5_Å_of_the_moving_H_xyz": "H 0.00 0.00 0.00; H 0.72 -0.81 -0.29; Zn -0.36 0.22 1.64; Zn -0.52 -1.79 -0.99; Zn -1.68 1.52 0.00; O 1.64 -0.47 2.13; O -0.03 -0.91 -2.65; O -0.48 -1.71 2.39; Ga 1.22 -2.39 1.59; O -2.31 -2.07 -0.41; O -2.61 1.02 -1.66; O 2.90 1.61 0.44; O -0.03 -3.33 0.40; O 0.57 3.35 -0.26", "imaginary_wavenumber_cm⁻¹": 1039}, "end": {"hydrogen_is": "H₂", "hydrogen": [{"nearest_O_Å": 2.183, "other_H_Å": 0.742, "Bader_charge_e": 0.01}, {"nearest_O_Å": 2.131, "other_H_Å": 0.742, "Bader_charge_e": -0.04}], "trapped_electrons": {"of_the_highest_filled_level": "Zn with 3 O has 21% (and gains 0.64 e), Zn with 3 O has 16% (and gains 0.35 e), Zn with 3 O has 12% (and gains 0.25 e)", "closest_of_those_metals": "Zn–Zn at 2.50 Å, against 3.21 in the perfect film"}}, "end_over_the_start_eV": {"r²SCAN": 0.48, "HSE06": 0.53, "DD-PBE0": 0.57, "HISS": 0.71, "HSE06, relaxed": 0.53}, "barrier_eV": {"r²SCAN": 1.44, "HSE06": 1.57, "DD-PBE0": 1.63, "HISS": 1.78, "HSE06, relaxed": 1.57}, "barrier's_range_across_methods": {"eV": 0.34, "percent_of_their_mean": 21}, "zero-point_change_eV": -0.09, "rates": {"100 °C": {"prefactor_THz": 92.0, "log10_of_the_rate_per_second": {"r²SCAN": -5.5, "HSE06": -7.3, "DD-PBE0": -8.0, "HISS": -10.1, "HSE06, relaxed": -7.2}, "range_in_decades": 4.6, "H's_rate_over_D's": 3.3}, "250 °C": {"prefactor_THz": 35.0, "log10_of_the_rate_per_second": {"r²SCAN": -0.3, "HSE06": -1.6, "DD-PBE0": -2.1, "HISS": -3.6, "HSE06, relaxed": -1.6}, "range_in_decades": 3.3, "H's_rate_over_D's": 2.2}, "400 °C": {"prefactor_THz": 24.0, "log10_of_the_rate_per_second": {"r²SCAN": 2.6, "HSE06": 1.6, "DD-PBE0": 1.2, "HISS": 0.0, "HSE06, relaxed": 1.6}, "range_in_decades": 2.6, "H's_rate_over_D's": 1.8}}}]}], "note_on_the_runs": "A run of rough relaxations has up to four, with the time of all and the steps of the longest.", "run_times": ["rough r²SCAN relaxations of a search, in our DFT code, 8 runs (172 atoms): 313 to 817 s each on 8 vCPUs (AMD EPYC).", "rough r²SCAN bands, with their saddles and descents, in our DFT code, 16 runs (172 atoms): 123 to 2,763 s each on 8 vCPUs (AMD EPYC, Intel Xeon).", "r²SCAN saddle search and single point, in our DFT code, 4 runs (172 atoms): 293 to 1,014 s each on 8 vCPUs (AMD EPYC).", "single points in HSE06, DD-PBE0, HISS, with the search for lower states, in our DFT code, 6 runs (172 atoms): 43 to 94 s each on one H200.", "HSE06 saddle search and single point, in our DFT code, 3 runs (172 atoms): 29 to 36 s each on one H200.", "r²SCAN relaxation and single point, in our DFT code, 3 runs (172 atoms): 173 to 302 s each on 8 vCPUs (AMD EPYC).", "HSE06 relaxation and single point, in our DFT code, 3 runs (172 atoms): 20 to 32 s each on one H200.", "the whole cell's rough r²SCAN force constants, by finite differences, in our DFT code, 4 runs (172 atoms): 172 to 210 s each on one H200."]}